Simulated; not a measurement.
{"subject": "Segregation of Ag to the Σ5 (310)[001] symmetric tilt boundary of Mo (bcc)", "series": ["Guests at the Σ5 (310)[001] symmetric tilt boundary of Mo (bcc), in which the guest changes", "Ag at the grain boundaries of Mo (bcc), in which the boundary changes", "Ag at the Σ5 (310)[001] symmetric tilt boundary of bcc metals, in which the host changes"], "method": "Plane-wave PAW r²SCAN, at a cutoff of 450 eV, with no spin–orbit coupling, zero-point energy or entropy. The periodic cell has 130 sites and one guest for every 0.78 nm² of the boundary, 9.3 Å from its images. Its size is fixed, and its second boundary, whose atoms are held, is 13.2 Å away. The learned potential PET-MAD proposed forms at the boundary from 19 starts. r²SCAN relaxed 4 of those forms, mostly the likeliest to be lowest. The perfect crystal, in a cell of 128 sites, was searched likewise. The starts had the guest both on sites and in holes, and an atom that it replaces goes to the perfect crystal. A guest beside a vacancy wasn't tried, and a large one may lie lower there. Relaxations ran to 0.015 eV/Å, looser than the program's default, on 5 k-points with a Gaussian smearing of 0.25 eV. Each energy is a single point on 26 k-points, at a smearing of 0.15 eV, with a search for lower electronic states, extrapolated to no smearing. In those the program solves a few k-points and interpolates to the rest, which isn't its default, and the search's trials take a coarser mesh. The other cells' meshes are about as dense. The other methods are such single points on r²SCAN's lowest structures, scaled to their own volume of Mo: PBEsol (330 eV, lengths × 0.9932) and RPBE (330 eV, lengths × 1.008). Neighbours are an element's atoms up to 1.25 times as far as its nearest. A segregation energy is a form's energy less that of the guest's lowest form in the perfect crystal, so a negative one means that the boundary binds it. Whether the guest would dissolve or precipitate isn't tested.", "known_errors": "In our tests on 14 cases in metals, twice the area moved the lowest segregation energy by 0.04 eV on average (6% of the mean size, and at most 0.20 eV), and the change in the work of separation by 0.05 eV on average (5% of the mean size, and at most 0.39 eV). Harder searches on other potentials found a form over 0.05 eV lower, in the bulk or at the boundary, in none of 40 random cases, and on the faces in 1 of 40.", "lab_check": "This sort missed its lab check, of segregation energies in metals. Differences between guests' enthalpies in one metal were off by 0.43 eV, or 139% of their measured size. The median of three of our higher-energy boundaries stood for a polycrystal. Ours is the lowest site's energy at 0 K, while a measurement is made hot, and averages over many sites.", "clean_boundary": {"method": "r²SCAN", "crystal": "bcc", "sigma": 5, "disorientation_deg": 36.87, "energy_J_m2": 1.835, "excess_volume_A": 0.24, "work_of_separation_J_m2": 4.91, "roomiest_hole_radius_A": 2.19, "roomiest_hole_radius_in_the_bulk_A": 1.76, "repeat_in_coincidence_cells": 1, "found_by": "A search of 1,734 trials on interatomic potentials, ranked by the learned PET-MAD, varied the grains' slide, the boundary's number of atoms and its repeat, at the crystal's composition. r²SCAN relaxed the lowest candidates, and this is the lowest of those that ended soundly, or the simplest that ties with it."}, "in_the_perfect_crystal": [{"form": "in place of Mo", "r²SCAN": {"site_without_the_guest": {"neighbours": "14 Mo at a mean 2.91 Å", "Voronoi_volume_A3": 15.6}, "guest_to_neighbours_A": {"Mo": [2.79, 2.79, 2.79, 2.79, 2.79, 2.79, 2.79, 2.79, 3.11, 3.11, 3.12, 3.12, 3.12, 3.12]}, "guest_Voronoi_volume_A3": 16.3, "largest_move_of_the_host_A": 0.06, "guest_Bader_charge_e": -0.61}}], "at_the_boundary": [{"form": "in place of Mo, on the plane (the roomiest site)", "such_places_per_nm2": 6.37, "r²SCAN": {"site_without_the_guest": {"neighbours": "12 Mo at a mean 2.95 Å", "Voronoi_volume_A3": 17.3}, "guest_to_neighbours_A": {"Mo": [2.66, 2.67, 2.82, 2.82, 2.96, 2.97, 3.02, 3.02, 3.15, 3.15, 3.23, 3.23]}, "guest_Voronoi_volume_A3": 18.1, "largest_move_of_the_host_A": 0.1, "guest_Bader_charge_e": -0.56, "segregation_energy_eV": -0.73}}, {"form": "in place of Mo, 1.2 Å from the plane", "such_places_per_nm2": 12.74, "r²SCAN": {"site_without_the_guest": {"neighbours": "11 Mo at a mean 2.87 Å", "Voronoi_volume_A3": 16.4}, "guest_to_neighbours_A": {"Mo": [2.6, 2.72, 2.73, 2.77, 2.8, 2.82, 3.07, 3.07, 3.08, 3.08, 3.17, 3.18]}, "guest_Voronoi_volume_A3": 17.3, "largest_move_of_the_host_A": 0.17, "guest_Bader_charge_e": -0.63, "segregation_energy_eV": -0.63}}, {"form": "in place of Mo, 2.1 Å from the plane", "such_places_per_nm2": 12.74, "r²SCAN": {"site_without_the_guest": {"neighbours": "13 Mo at a mean 2.90 Å", "Voronoi_volume_A3": 16.0}, "guest_to_neighbours_A": {"Mo": [2.71, 2.72, 2.73, 2.79, 2.81, 2.84, 2.89, 3.03, 3.03, 3.06, 3.13, 3.14, 3.19]}, "guest_Voronoi_volume_A3": 16.9, "largest_move_of_the_host_A": 0.12, "guest_Bader_charge_e": -0.65, "segregation_energy_eV": -0.5}}, {"form": "in place of Mo, 3.1 Å from the plane (the tightest site)", "such_places_per_nm2": 12.74, "r²SCAN": {"site_without_the_guest": {"neighbours": "13 Mo at a mean 2.88 Å", "Voronoi_volume_A3": 15.6}, "guest_to_neighbours_A": {"Mo": [2.75, 2.76, 2.76, 2.78, 2.79, 2.8, 2.81, 2.83, 3.06, 3.1, 3.1, 3.14, 3.16, 3.33]}, "guest_Voronoi_volume_A3": 16.3, "largest_move_of_the_host_A": 0.09, "guest_Bader_charge_e": -0.61, "segregation_energy_eV": 0.01}}], "lowest_form": {"segregation_energy_eV": {"r²SCAN": -0.73, "PBEsol": -0.67, "RPBE": -0.7}, "agreement": "The methods agree on the sign. In r²SCAN, PBEsol and RPBE the boundary binds the guest. They span 0.06 eV, or 8% of the largest."}, "cohesion": {"method": "The cell is parted at the weakest cut that was found for the clean boundary (others may be as weak) by 13 Å of vacuum, with a dipole correction, and relaxed. The change in the work of separation is the guest's energy on the faces less that in its lowest form at the boundary (Rice and Wang's measure), so a positive one strengthens it and a negative one embrittles it. This is ideal brittle parting, with no plasticity, and it matters only as far as the guest gathers there. r²SCAN relaxed 3 of the potential's forms on the faces.", "lab_check": "This sort passed its lab check, of the sign of a guest's effect on cohesion in metals. Most of those measurements are loose, and the size of the change is unchecked.", "with_the_guest_in_its_lowest_form_on_or_just_under_either_face": {"form": "in place of Mo, 0.4 Å beyond the outermost plane of a face", "r²SCAN": {"site_without_the_guest": {"neighbours": "7 Mo at a mean 2.79 Å"}, "guest_off_that_site_A": 0.45, "guest_to_neighbours_A": {"Mo": [2.83, 2.83, 2.94, 2.94, 3.1, 3.14, 3.14, 3.32]}, "largest_move_of_the_host_A": 0.11, "guest_Bader_charge_e": -0.42, "change_in_work_function_eV": 0.07, "segregation_energy_eV": -2.53}, "change_in_work_of_separation_eV_per_guest": {"r²SCAN": -1.8, "PBEsol": -1.75, "RPBE": -1.86}, "at_this_coverage": {"r²SCAN": {"J_m2": -0.37, "percent_of_the_clean_work": -7.5}}, "agreement": "The methods agree on the sign. In r²SCAN, PBEsol and RPBE it lowers the work of separation of the boundary. They span 0.11 eV, or 6% of the largest."}, "with_the_guest_left_where_that_cut_finds_it": "the same form"}, "structure": {"about": "The lowest form at the boundary, relaxed in r²SCAN, in Å, from the guest outwards. The boundary is normal to z.", "cell": [[7.877, 4.982, 0.0], [-7.877, 4.982, 0.0], [0.0, 0.0, 26.391]], "atoms": "Ag 0.00 0.00 0.00; Mo 1.29 0.76 -2.20; Mo -1.29 0.77 2.20; Mo 1.17 -2.26 -1.21; Mo -1.17 -2.26 1.21; Mo 1.91 0.75 2.15; Mo -1.91 0.75 -2.15; Mo 0.41 2.74 1.21; Mo -0.41 2.74 -1.21; Mo 3.14 -0.22 -0.02; Mo -3.14 -0.22 0.02; Mo 1.99 -2.24 1.18; Mo -2.00 -2.25 -1.18; Mo -0.33 -1.22 -3.11; Mo 0.33 -1.22 3.11; Mo 2.72 2.73 -1.20; Mo -2.73 2.73 1.20; Mo 2.82 -1.22 -3.11; Mo -2.83 -1.22 3.12; Mo -0.32 1.75 -4.13; Mo 0.31 1.76 4.13; Mo 0.30 -4.23 2.10; Mo -0.31 -4.23 -2.10; Mo 3.48 -1.22 3.11; Mo -3.49 -1.22 -3.11; Mo 4.43 0.75 -2.10; Mo -4.43 0.75 2.10; Mo 4.32 -2.23 -1.20; Mo -4.33 -2.23 1.20; Mo 1.24 3.77 -3.12; Mo -1.25 3.77 3.12; Mo 1.89 3.77 3.11; Mo -1.90 3.77 -3.11; Mo 1.25 -0.24 -5.12; Mo -1.26 -0.23 5.12; Mo 2.84 1.76 -4.13; Mo -2.84 1.76 4.13; Mo -1.26 -3.22 4.12; Mo 1.26 -3.22 -4.12; Mo 1.89 -0.23 5.11; Mo -1.90 -0.23 -5.11; Mo 5.04 0.75 2.10; Mo -5.04 0.75 -2.11; Mo 1.89 -3.23 4.12; Mo -1.90 -3.23 -4.12; Mo 3.47 1.76 4.12; Mo -3.47 1.76 -4.12; Mo 6.29 -0.21 0.00; Mo -6.30 -0.21 0.00; Mo 0.32 -2.22 6.09; Mo -0.33 -2.22 -6.09; Mo 4.40 -0.23 -5.10; Mo -4.41 -0.23 5.10; Mo 1.25 2.76 -6.10; Mo -1.26 2.76 6.10; Mo 1.89 2.76 6.09; Mo -1.90 2.76 -6.09; Mo -0.32 4.75 -5.10; Mo 0.32 4.76 5.10; Mo 2.82 -2.22 -6.10; Mo -2.83 -2.22 6.10; Mo 0.32 0.76 7.11; Mo -0.33 0.76 -7.11; Mo 5.04 -0.23 5.10; Mo -5.05 -0.23 -5.10; Mo 3.47 -2.22 6.10; Mo -3.48 -2.22 -6.10; Mo 2.82 0.76 -7.11; Mo -2.83 0.76 7.11; Mo 3.47 0.77 7.10; Mo -3.48 0.76 -7.10; Mo 1.25 -1.23 -8.10; Mo -1.25 -1.23 8.10; Mo 1.90 -1.23 8.10; Mo -1.90 -1.23 -8.10; Mo 0.32 3.75 8.10; Mo -0.33 3.75 -8.10; Mo 4.40 -1.23 -8.10; Mo -4.40 -1.23 8.10; Mo 5.97 0.76 -7.10; Mo -5.98 0.76 7.10; Mo 1.25 1.77 -9.08; Mo -1.25 1.77 9.08; Mo 1.90 1.77 9.08; Mo -1.91 1.77 -9.08; Mo 5.05 -1.23 8.10; Mo -5.05 -1.23 -8.10; Mo 0.32 -3.21 9.08; Mo -0.33 -3.21 -9.08; Mo 6.62 0.76 7.10; Mo -6.63 0.76 -7.10; Mo 0.33 -0.24 10.09; Mo -0.34 -0.24 -10.09; Mo 4.40 1.77 -9.08; Mo -4.40 1.77 9.08; Mo 2.81 -0.24 -10.09; Mo -2.82 -0.24 10.09; Mo 5.05 1.77 9.08; Mo -5.06 1.77 -9.08; Mo 3.48 -0.24 10.09; Mo -3.49 -0.24 -10.09; Mo 1.26 -2.21 -11.08; Mo -1.26 -2.21 11.09; Mo -0.32 2.77 -11.09; Mo 0.31 2.77 11.09; Mo 1.89 -2.21 11.09; Mo -1.90 -2.21 -11.09; Mo 5.96 -0.24 -10.09; Mo -5.97 -0.24 10.09; Mo 2.83 2.77 -11.08; Mo -2.84 2.77 11.09; Mo 3.46 2.77 11.08; Mo -3.47 2.77 -11.08; Mo 6.63 -0.24 10.09; Mo -6.64 -0.24 -10.09; Mo 1.15 0.78 -12.00; Mo -1.16 0.78 12.00; Mo 1.99 0.78 12.00; Mo -2.00 0.78 -12.00; Mo 0.42 -4.21 12.00; Mo -0.43 -4.21 -12.00; Mo 4.30 0.78 -12.00; Mo -4.31 0.78 12.00; Mo 5.14 0.78 12.00; Mo -5.15 0.78 -12.00; Mo 0.00 -1.26 13.20; Mo 3.15 -1.26 13.20; Mo -3.15 -1.26 13.20; Mo 1.57 3.72 13.20; Mo -1.58 3.72 13.20"}, "run_times": ["relaxations with the learned potential PET-MAD, which propose the guest's sites, 3 runs (128 to 130 atoms): 97 to 151 s each on 16 vCPUs (AMD EPYC).", "r²SCAN relaxation, 11 runs (128 to 130 atoms): 177 to 582 s each on 8 vCPUs (AMD EPYC).", "r²SCAN single point, with a search for lower electronic states, in the DFT code, 2 runs (128 to 130 atoms): 340 to 596 s each on 16 vCPUs (AMD EPYC).", "r²SCAN single point, with a search for lower electronic states, in the DFT code, 6 runs (128 to 130 atoms): 37 to 69 s each on one H200.", "PBEsol stresses of the perfect crystal, for its lattice, in the DFT code (1 atoms): 5 s on 16 vCPUs (AMD EPYC).", "PBEsol single point, with a search for lower electronic states, in the DFT code, 2 runs (128 to 130 atoms): 274 to 551 s each on 16 vCPUs (AMD EPYC, Intel Xeon).", "PBEsol single point, with a search for lower electronic states, in the DFT code, 3 runs (128 to 130 atoms): 21 to 35 s each on one H200.", "RPBE stresses of the perfect crystal, for its lattice, in the DFT code (1 atoms): 4 s on 16 vCPUs (AMD EPYC).", "RPBE single point, with a search for lower electronic states, in the DFT code, 2 runs (128 to 130 atoms): 205 to 407 s each on 16 vCPUs (AMD EPYC).", "RPBE single point, with a search for lower electronic states, in the DFT code, 2 runs (128 to 130 atoms): 17 to 22 s each on one H100.", "r²SCAN single point, with a search for lower electronic states, in the DFT code (130 atoms): 41 s on one H100.", "PBEsol single point, with a search for lower electronic states, in the DFT code (130 atoms): 22 s on one H100.", "RPBE single point, with a search for lower electronic states, in the DFT code, 2 runs (130 atoms): 35 to 44 s each on one H200.", "r²SCAN relaxation, 2 runs (130 to 131 atoms): 18 to 21 s each on one H200.", "r²SCAN relaxation, 2 runs (130 atoms): 19 to 24 s each on one H100."]}